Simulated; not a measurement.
{"formula": "V2ReSi", "space_group": "Ama2", "property": "plasma frequency and Fermi velocity", "method": {"name": "r²SCAN", "program": "The DFT code and BoltzTraP2 26.3.1", "known_error": "In our tests on 28 metals, its plasma frequencies missed the measured ones by 13% in the median and were mostly too high, most of all in the magnets Fe and FeSn, at 1.7 and 2.6 times the measured."}, "notes": ["BoltzTraP2 interpolated the bands from 317 irreducible k-points. The sums over the Fermi surface are at 300 K, without spin–orbit coupling. The plasma frequency is Drude's, unscreened. All electrons are taken to have one mean free path λ, which isn't calculated. Correlations that make electrons heavier are left out."], "structure": {"cell": {"a": 4.639, "b": 6.704, "c": 6.688}, "sites": [["V", "4a", 0, 0, 0], ["V", "4b", 0.25, 0.1248, 0.3757], ["Re", "4b", 0.25, 0.3736, 0.1259], ["Si", "4b", 0.25, 0.2561, 0.7501]], "relaxed_in": "r²SCAN", "starting_structure": "a guess, made by putting other elements into another crystal's structure, and relaxing or resizing it with learned potentials"}, "values": {"plasma_frequency_eV": 4.18, "rms_fermi_velocity_1e5_m_per_s": 4.15, "resistivity_times_mean_free_path_1e-16_ohm_m2": 11.9, "lowest_plasma_frequency_eV": 4.09, "highest_plasma_frequency_eV": 4.23, "resistivity_times_mean_free_path_along_best_axis_1e-16_ohm_m2": 11.5, "resistivity_times_mean_free_path_along_worst_axis_1e-16_ohm_m2": 12.4}, "ground_state": {"method": "r²SCAN", "program": "dft", "energy_above_hull_meV_per_atom": 0, "magnetic_order": "none"}, "notes_on_the_results": {"notes": ["The plasma frequency is 4.23 eV along c, 4.23 along b and 4.09 along a, with a root mean square of 4.18. On their own k-mesh, these sums have 0.50 states per eV and atom at the Fermi level.", "The resistivity times λ is 11.5 × 10⁻¹⁶ Ω m² along b, 11.8 along c and 12.4 along a, with a harmonic mean of 11.9."]}, "run_times": {"this_property": ["r²SCAN single point with band energies (8 atoms, 420 k-points, bands at 124 k-points): 24 s on 4 vCPUs (Intel Xeon).", "r²SCAN single point with band energies, 2 runs (8 atoms, 420 k-points): 16 s (bands at 317 k-points) and 16 s (bands at 320 k-points) on 16 vCPUs (Intel Xeon).", "BoltzTraP2, band interpolation and Boltzmann transport, 2 runs (8 atoms, 6 bands): 2 s (317 irreducible k-points) and 3 s (124 irreducible k-points) on 4 vCPUs (AMD EPYC).", "Together these used 10 vCPU-minutes."]}}